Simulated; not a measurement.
{"material": "I4mm BaSrTi₂O₆(110) [perovskite (100)] on F-43m CdS(110)", "family": "junctions of semiconductors and insulators", "design": {"substrate": "CdS F-43m", "film": "BaSrTi2O6", "fit": 1}, "method": "One abrupt interface between two stoichiometric slabs in vacuum, at 0 K, with the film strained to the substrate. Indices are on the axes of each space group's standard setting. Each crystal was relaxed beforehand in r²SCAN+rVV10 in VASP. The learned potential PET-MAD ranked its faces and endings, and with D3 chose the arrangement, and but for magnetic metals and some other magnets set the film's thinning and inner displacements and each slab's far face, which DFT holds as they are. r²SCAN+rVV10 in our DFT code (PAW, 480 eV, dipole correction) relaxed up to 6 Å on each side of the interface, and the same atoms of each slab alone, for up to three pairs of endings. The values are those of the pair with the highest work of separation less the cost of its two cuts, which is the potential's less what the bare slabs gain in DFT. Band edges are those of the unstrained bulk crystals in HSE06, plus any spin–orbit shift from r²SCAN in VASP, lined up by the atoms' potentials in each slab's middle, and followed to the interface along any field there.", "check_against_measurements": {"summary": "The valence offsets were compared with published measurements on 103 pairs, whatever face was measured, and the conduction offsets on 40, many of them derived from measured gaps. They were 0.91 and 0.93 eV off (root mean square). Half of the valence offsets were within 0.38 eV, but 19 missed by over 1 eV, and the worst by 3.9 eV. Sorted afterwards, those with a face that is said to be made neutral by a partly filled plane, or with a warning of a field, did no better than predicting no change, and those with a gap of over 6 eV were about 1.2 eV off. The work and the dipole are unchecked. About a fifth of the library was added after this comparison: most of its magnets, ordered alloys and semimetals, every crystal of over 24 atoms, and those with Pr, Nd or a noble gas.", "properties": {"valence offset": {"bar": "missed, with a mean error in a change of 0.92 eV, against a bar of 0.35 and 1.76 for predicting no change", "least_change_taken_as_resolved": "0.95 eV"}, "conduction offset": {"bar": "missed, with a mean error in a change of 0.70 eV, against a bar of 0.35 and 1.42 for predicting no change", "least_change_taken_as_resolved": "0.95 eV"}}}, "known_limit": "Our DFT code often warns that a k-mesh, which is shifted off Γ, lacks the crystal's symmetry. For 107 bulk crystals with that warning, the HSE06 gaps were within 0.1 eV of VASP's. Its effect on the slabs is untested.", "warnings": ["BaSrTi₂O₆ is a small ordered cell, which stands for a crystal whose mixed atoms are usually disordered. Its gap and band edges may differ from a random one's by a few tenths of an eV.", "Nothing tests how far the two crystals would react in time, or whether this interface could be grown. Other faces, endings or oxygen contents can give very different values."], "substrate": {"formula": "CdS", "space_group": "F-43m", "lattice_lengths_A": [5.862, 5.862, 5.862], "face": "(110)", "cells_in_the_ending": 1, "outer_planes_before_relaxing": "CdS, CdS at 2.1 Å", "on_the_relaxed_bare_face": "each element's outermost atom lies at a depth of 0.0 Å for S and 0.7 Å for Cd", "hse06_gap_eV": 2.11, "r2scan_rvv10_gap_without_spin_orbit_coupling_eV": 1.5, "spin_orbit_coupling_included": true, "bare_ionisation_energy_eV": 6.69, "bare_electron_affinity_eV": 4.58}, "film": {"formula": "BaSrTi2O6", "space_group": "I4mm", "lattice_lengths_A": [5.577, 5.577, 7.928], "face": "(110)", "cells_in_the_ending": 1, "outer_planes_before_relaxing": "Ti₂O₄, BaSrO₂ at 2.0 Å", "on_the_relaxed_bare_face": "each element's outermost atom lies at a depth of 0.0 Å for O, 0.2 Å for Ti, 1.9 Å for Sr and 1.9 Å for Ba", "note": "The lattice lengths are the unstrained crystal's, and the bare levels the strained film's.", "hse06_gap_eV": 3.31, "r2scan_rvv10_gap_without_spin_orbit_coupling_eV": 2.23, "spin_orbit_coupling_included": true, "bare_ionisation_energy_eV": 7.34, "bare_electron_affinity_eV": 4.03}, "fit": "3 cells of BaSrTi₂O₆(110) on 4 of CdS(110), with [001] along [1-10], in 97.2 Å² and 238 atoms; the film is strained by +4.6% and −0.9% in the plane and −0.8% along its normal", "values": {"valence_offset_eV": -1.45, "conduction_offset_eV": -0.26, "work_of_separation_J_per_m2": 0.74, "shortest_distance_across_A": 2.37, "interface_dipole_eV": -0.81, "alignment": "staggered (type II), with the lower conduction edge in BaSrTi₂O₆ and the higher valence edge in CdS"}, "standard_errors": {}, "definitions": {"valence_offset_eV": "The film's valence edge less the substrate's.", "conduction_offset_eV": "The film's conduction edge less the substrate's.", "work_of_separation_J_per_m2": "The energy to part the interface into two relaxed slabs, with the film still strained.", "shortest_distance_across_A": "The shortest distance between an atom of the substrate and one of the film.", "interface_dipole_eV": "How far joining raises the film's levels against the substrate's, from where a common vacuum level puts them."}, "search": ["the learned potential PET-MAD, with D3's dispersion, relaxed 32 placings of 2 pairs of endings, and has a work of separation of 0.78 J/m² for this one", "CdS ends, before relaxing and in one cell of its face, in CdS, CdS at 2.1 Å", "BaSrTi₂O₆ ends, before relaxing and in one cell of its face, in Ti₂O₄, BaSrO₂ at 2.0 Å", "BaSrTi₂O₆'s indices are on its ordered cell's axes, and its (110) is the (100) face of its parent perovskite"], "other_endings": ["in the same DFT with BaSrTi₂O₆ ending in BaSrO₂, Ti₂O₄ at 2.0 Å, which ranks 0.10 J/m² behind: valence offset +0.26 eV, conduction offset +1.46 eV, dipole −2.16 eV and work of separation 0.63 J/m², with a bare ionisation energy of 4.27 eV for BaSrTi₂O₆ and O–Cd nearest across (its joined cell's furthest atom, of Cd, moved 0.78 Å; less sure, for a field in a slab)"], "bonding": "shortest distance across 2.37 Å (O–Cd, the film's atom first); contacts within 1.17 times their covalent radii and 0.7 Å of both atoms' shortest: O–Cd 3.1 per nm² at 2.37–2.45 Å, Ti–S 4.1 per nm² at 2.46–2.57 Å", "structure": {"cell_A": [[-8.29, 0.0, 0.0], [-4.145, -11.724, 0.0], [0.0, 0.0, 53.76]], "symbols": "Cd S Cd S Cd S Cd S Cd S Cd S Cd S Cd S Cd S Cd S Cd S Cd S Cd S Cd S Cd S Cd S Cd S Cd S Cd S Cd S Cd S Cd S Cd S Cd S Cd S Cd S Cd S Cd S Cd S Cd S Cd S Cd S Cd S Cd S Cd S Cd S Cd S Cd S Cd S Cd S Cd S Cd S Cd S Cd S Ba Sr O O O Ti Ti O O O Ba Sr O O O Ti Ti O O O Ba Sr O O O Ti Ti O O O Ba Sr O O O Ti Ti O O O Ba Sr O O O Ti Ti O O O Ba Sr O O O Ti Ti O O O Ba Sr O O O Ti Ti O O O Ba Sr O O O Ti Ti O O O Ba Sr O O O Ti Ti O O O Ba Sr O O O Ti Ti O O O Ba Sr O O O Ti Ti O O O Ba Sr O O O Ti Ti O O O Ba Sr O O O Ti Ti O O O Ba Sr O O O Ti Ti O O O Ba Sr O O O Ti Ti O O O", "substrate_atoms": 88, "positions_from_the_learned_potential_A": [[-8.28, -5.42, 7.28], [-6.21, -4.27, 6.63], [-6.21, -2.9, 8.73], [-8.28, -1.44, 8.9], [-8.29, -5.81, 10.96], [-6.21, -4.35, 10.87], [-6.22, -2.93, 12.97], [-8.29, -1.47, 12.97], [-8.29, -5.86, 15.05], [-6.22, -4.4, 15.05], [-6.22, -2.93, 17.12], [-8.29, -1.47, 17.12], [-8.29, -5.86, 19.19], [-6.22, -4.4, 19.19], [-6.22, -2.93, 21.26], [-8.29, -1.47, 21.26], [-8.29, -5.79, 23.35], [-6.24, -4.29, 23.38], [-6.26, -2.88, 25.54], [-8.3, -1.38, 25.67], [-8.21, -6.62, 27.78], [-6.39, -4.84, 27.13], [-4.14, -5.42, 7.28], [-2.06, -4.27, 6.63], [-2.07, -2.9, 8.73], [-4.14, -1.44, 8.9], [-4.14, -5.81, 10.96], [-2.07, -4.35, 10.87], [-2.07, -2.93, 12.97], [-4.15, -1.47, 12.97], [-4.15, -5.86, 15.05], [-2.07, -4.4, 15.05], [-2.07, -2.93, 17.12], [-4.15, -1.47, 17.12], [-4.15, -5.86, 19.19], [-2.07, -4.4, 19.19], [-2.07, -2.93, 21.26], [-4.15, -1.47, 21.26], [-4.14, -5.71, 23.23], [-2.06, -4.29, 23.39], [-2.03, -2.92, 25.59], [-4.14, -1.47, 25.64], [-4.18, -5.89, 26.99], [-1.95, -4.92, 27.11], [-8.28, -11.28, 7.28], [-6.21, -10.13, 6.63], [-6.21, -8.76, 8.73], [-8.28, -7.31, 8.9], [-8.29, -11.68, 10.96], [-6.21, -10.21, 10.87], [-6.22, -8.79, 12.97], [-8.29, -7.33, 12.97], [-4.15, 0.0, 15.05], [-6.22, -10.26, 15.05], [-6.22, -8.79, 17.12], [-8.29, -7.33, 17.12], [-4.15, 0.0, 19.19], [-6.22, -10.26, 19.19], [-6.22, -8.79, 21.26], [-8.29, -7.33, 21.26], [-4.15, -0.17, 23.44], [-6.23, -10.45, 23.18], [-6.26, -8.8, 25.04], [-8.28, -7.39, 25.32], [-8.32, -11.34, 27.43], [-6.24, -9.96, 27.25], [-4.14, -11.28, 7.28], [-10.36, -10.13, 6.63], [-10.36, -8.76, 8.73], [-4.14, -7.31, 8.9], [-4.14, -11.68, 10.96], [-10.36, -10.21, 10.87], [-10.36, -8.79, 12.97], [-4.15, -7.33, 12.97], [0.0, 0.0, 15.05], [-10.36, -10.26, 15.05], [-10.36, -8.79, 17.12], [-4.15, -7.33, 17.12], [0.0, 0.0, 19.19], [-10.36, -10.26, 19.19], [-10.36, -8.79, 21.26], [-4.15, -7.33, 21.26], [-8.29, -0.14, 23.44], [-10.36, -10.43, 23.2], [-10.33, -8.76, 25.03], [-4.16, -7.45, 25.06], [-4.15, -11.34, 27.6], [-10.4, -9.92, 27.24], [-8.18, -3.05, 47.13], [-3.95, -3.05, 46.85], [-6.31, -5.09, 47.12], [-6.31, -1.01, 47.12], [-2.11, -3.05, 45.15], [-1.92, -1.11, 45.25], [-1.93, -5.0, 45.24], [-8.36, -1.13, 45.23], [-8.36, -4.97, 45.22], [-6.2, -3.05, 45.26], [-4.07, -3.05, 43.21], [-8.12, -3.05, 43.23], [-6.29, -1.14, 43.24], [-6.28, -4.96, 43.24], [-6.27, -3.05, 41.32], [-1.93, -5.01, 41.3], [-1.93, -1.11, 41.3], [-8.39, -4.99, 41.31], [-8.39, -1.09, 41.3], [-2.13, -3.05, 41.29], [-8.22, -3.05, 39.35], [-4.0, -3.05, 39.35], [-6.28, -5.02, 39.35], [-6.26, -1.09, 39.35], [-2.13, -3.05, 37.41], [-1.93, -1.11, 37.39], [-1.93, -5.01, 37.39], [-8.39, -1.09, 37.4], [-8.39, -5.0, 37.38], [-6.28, -3.05, 37.38], [-4.08, -3.05, 35.44], [-8.14, -3.05, 35.44], [-6.28, -1.11, 35.44], [-6.26, -5.0, 35.44], [-6.28, -3.06, 33.51], [-1.93, -5.01, 33.47], [-1.92, -1.09, 33.54], [-8.4, -5.0, 33.47], [-8.4, -1.12, 33.47], [-2.13, -3.06, 33.49], [-8.21, -3.06, 31.49], [-4.0, -3.1, 31.54], [-6.28, -5.06, 31.5], [-6.11, -1.2, 31.56], [-2.16, -3.04, 29.66], [-2.0, -1.03, 29.78], [-1.95, -4.86, 29.57], [-8.46, -1.01, 29.48], [-8.44, -5.06, 29.66], [-6.22, -3.01, 29.63], [-8.18, -10.87, 47.13], [-3.95, -10.87, 46.85], [-2.16, -1.18, 47.12], [-6.31, -8.83, 47.12], [-10.4, -10.87, 45.15], [-10.21, -8.92, 45.25], [-6.07, -1.09, 45.24], [-8.36, -8.95, 45.23], [-4.21, -1.06, 45.22], [-6.2, -10.87, 45.26], [-4.07, -10.87, 43.21], [-8.12, -10.87, 43.23], [-6.29, -8.96, 43.24], [-2.13, -1.05, 43.24], [-6.27, -10.87, 41.32], [-6.08, -1.11, 41.3], [-10.22, -8.92, 41.3], [-4.25, -1.09, 41.31], [-8.39, -8.9, 41.3], [-10.42, -10.87, 41.29], [-8.22, -10.87, 39.35], [-4.0, -10.87, 39.35], [-2.13, -1.11, 39.35], [-6.26, -8.9, 39.35], [-10.42, -10.87, 37.41], [-10.22, -8.92, 37.39], [-6.08, -1.11, 37.39], [-8.39, -8.9, 37.4], [-4.25, -1.09, 37.38], [-6.28, -10.87, 37.38], [-4.08, -10.87, 35.44], [-8.14, -10.87, 35.44], [-6.28, -8.93, 35.44], [-2.12, -1.09, 35.44], [-6.26, -10.88, 33.47], [-6.06, -1.08, 33.55], [-10.23, -8.88, 33.47], [-4.24, -1.07, 33.55], [-8.41, -8.92, 33.5], [-10.44, -10.89, 33.44], [-8.25, -10.8, 31.55], [-4.05, -10.78, 31.48], [-2.18, -1.2, 31.58], [-6.31, -8.81, 31.53], [-10.49, -10.99, 29.79], [-10.22, -8.85, 29.57], [-6.02, -1.06, 29.76], [-8.43, -8.9, 29.58], [-4.2, -0.98, 29.38], [-6.25, -10.92, 29.85], [-4.03, -6.96, 47.13], [-8.1, -6.96, 46.85], [-10.45, -9.0, 47.12], [-2.16, -4.92, 47.12], [-6.25, -6.96, 45.15], [-6.07, -5.02, 45.25], [-6.07, -8.91, 45.24], [-4.21, -5.04, 45.23], [-4.21, -8.88, 45.22], [-10.35, -6.96, 45.26], [-8.22, -6.96, 43.21], [-3.97, -6.96, 43.23], [-2.14, -5.05, 43.24], [-10.42, -8.87, 43.24], [-10.42, -6.96, 41.32], [-6.08, -8.92, 41.3], [-6.08, -5.01, 41.3], [-4.25, -8.9, 41.31], [-4.25, -5.0, 41.3], [-6.28, -6.96, 41.29], [-4.08, -6.96, 39.35], [-8.14, -6.96, 39.35], [-10.42, -8.93, 39.35], [-2.12, -5.0, 39.35], [-6.27, -6.96, 37.41], [-6.08, -5.01, 37.39], [-6.08, -8.92, 37.39], [-4.25, -4.99, 37.4], [-4.25, -8.9, 37.38], [-10.42, -6.96, 37.38], [-8.22, -6.96, 35.44], [-4.0, -6.96, 35.44], [-2.13, -5.02, 35.44], [-10.41, -8.9, 35.44], [-10.44, -6.96, 33.51], [-6.08, -8.88, 33.47], [-6.08, -5.01, 33.48], [-4.26, -8.9, 33.47], [-4.26, -5.0, 33.47], [-6.27, -6.95, 33.5], [-4.07, -6.94, 31.45], [-8.15, -6.93, 31.41], [-10.42, -8.89, 31.53], [-2.16, -5.02, 31.54], [-6.4, -7.03, 29.36], [-6.02, -4.85, 29.56], [-6.07, -8.89, 29.58], [-4.24, -4.98, 29.61], [-4.3, -8.96, 29.64], [-10.4, -7.03, 29.42]], "relaxed_positions_A": [[-8.28, -5.42, 7.28], [-6.21, -4.27, 6.63], [-6.21, -2.9, 8.73], [-8.28, -1.44, 8.9], [-8.29, -5.81, 10.96], [-6.21, -4.35, 10.87], [-6.22, -2.93, 12.97], [-8.29, -1.47, 12.97], [-8.29, -5.86, 15.05], [-6.22, -4.4, 15.05], [-6.22, -2.93, 17.12], [-8.29, -1.47, 17.12], [-8.29, -5.86, 19.19], [-6.22, -4.4, 19.19], [-6.22, -2.93, 21.26], [-8.29, -1.47, 21.26], [-8.29, -5.78, 23.34], [-6.23, -4.29, 23.38], [-6.27, -2.88, 25.53], [-8.3, -1.37, 25.67], [-8.2, -6.63, 27.77], [-6.4, -4.84, 27.13], [-4.14, -5.42, 7.28], [-2.06, -4.27, 6.63], [-2.07, -2.9, 8.73], [-4.14, -1.44, 8.9], [-4.14, -5.81, 10.96], [-2.07, -4.35, 10.87], [-2.07, -2.93, 12.97], [-4.15, -1.47, 12.97], [-4.15, -5.86, 15.05], [-2.07, -4.4, 15.05], [-2.07, -2.93, 17.12], [-4.15, -1.47, 17.12], [-4.15, -5.86, 19.19], [-2.07, -4.4, 19.19], [-2.07, -2.93, 21.26], [-4.15, -1.47, 21.26], [-4.15, -5.72, 23.23], [-2.06, -4.29, 23.38], [-2.03, -2.92, 25.58], [-4.14, -1.47, 25.64], [-4.18, -5.9, 27.06], [-1.94, -4.92, 27.12], [-8.28, -11.28, 7.28], [-6.21, -10.13, 6.63], [-6.21, -8.76, 8.73], [-8.28, -7.31, 8.9], [-8.29, -11.68, 10.96], [-6.21, -10.21, 10.87], [-6.22, -8.79, 12.97], [-8.29, -7.33, 12.97], [-4.15, 0.0, 15.05], [-6.22, -10.26, 15.05], [-6.22, -8.79, 17.12], [-8.29, -7.33, 17.12], [-4.15, 0.0, 19.19], [-6.22, -10.26, 19.19], [-6.22, -8.79, 21.26], [-8.29, -7.33, 21.26], [-4.15, -0.17, 23.44], [-6.23, -10.45, 23.19], [-6.26, -8.79, 25.02], [-8.29, -7.38, 25.31], [-8.32, -11.34, 27.45], [-6.25, -9.94, 27.25], [-4.14, -11.28, 7.28], [-10.36, -10.13, 6.63], [-10.36, -8.76, 8.73], [-4.14, -7.31, 8.9], [-4.14, -11.68, 10.96], [-10.36, -10.21, 10.87], [-10.36, -8.79, 12.97], [-4.15, -7.33, 12.97], [0.0, 0.0, 15.05], [-10.36, -10.26, 15.05], [-10.36, -8.79, 17.12], [-4.15, -7.33, 17.12], [0.0, 0.0, 19.19], [-10.36, -10.26, 19.19], [-10.36, -8.79, 21.26], [-4.15, -7.33, 21.26], [-8.29, -0.14, 23.43], [-10.35, -10.43, 23.2], [-10.34, -8.75, 25.03], [-4.17, -7.43, 25.09], [-4.15, -11.32, 27.6], [-10.39, -9.91, 27.25], [-8.18, -3.06, 47.13], [-3.95, -3.06, 46.85], [-6.31, -5.09, 47.12], [-6.31, -1.01, 47.12], [-2.11, -3.05, 45.16], [-1.92, -1.11, 45.25], [-1.92, -5.0, 45.25], [-8.36, -1.13, 45.23], [-8.36, -4.97, 45.23], [-6.2, -3.05, 45.27], [-4.07, -3.06, 43.22], [-8.12, -3.06, 43.23], [-6.29, -1.14, 43.25], [-6.28, -4.97, 43.25], [-6.27, -3.05, 41.32], [-1.93, -5.02, 41.31], [-1.93, -1.11, 41.31], [-8.39, -5.0, 41.32], [-8.39, -1.09, 41.3], [-2.13, -3.05, 41.3], [-8.22, -3.06, 39.35], [-4.0, -3.06, 39.35], [-6.28, -5.02, 39.35], [-6.26, -1.09, 39.35], [-2.13, -3.05, 37.41], [-1.93, -1.11, 37.4], [-1.93, -5.02, 37.39], [-8.39, -1.09, 37.41], [-8.39, -5.0, 37.39], [-6.27, -3.05, 37.38], [-4.08, -3.06, 35.44], [-8.14, -3.06, 35.44], [-6.28, -1.12, 35.44], [-6.26, -5.0, 35.44], [-6.28, -3.06, 33.52], [-1.93, -5.0, 33.48], [-1.92, -1.1, 33.54], [-8.4, -5.0, 33.48], [-8.39, -1.11, 33.47], [-2.13, -3.06, 33.49], [-8.22, -3.07, 31.49], [-4.01, -3.1, 31.51], [-6.27, -5.06, 31.51], [-6.11, -1.21, 31.57], [-2.15, -3.03, 29.66], [-1.99, -1.05, 29.78], [-1.94, -4.88, 29.57], [-8.44, -1.01, 29.5], [-8.43, -5.07, 29.67], [-6.22, -3.02, 29.64], [-8.18, -10.87, 47.13], [-3.95, -10.87, 46.85], [-2.16, -1.19, 47.12], [-6.31, -8.83, 47.12], [-10.4, -10.87, 45.16], [-10.21, -8.93, 45.25], [-6.07, -1.1, 45.25], [-8.36, -8.95, 45.23], [-4.21, -1.07, 45.23], [-6.2, -10.87, 45.27], [-4.07, -10.87, 43.22], [-8.12, -10.87, 43.23], [-6.29, -8.96, 43.25], [-2.13, -1.06, 43.25], [-6.27, -10.87, 41.32], [-6.08, -1.11, 41.31], [-10.22, -8.93, 41.31], [-4.25, -1.09, 41.32], [-8.39, -8.91, 41.3], [-10.42, -10.87, 41.3], [-8.22, -10.87, 39.35], [-4.0, -10.87, 39.35], [-2.13, -1.12, 39.35], [-6.26, -8.91, 39.35], [-10.42, -10.87, 37.41], [-10.22, -8.93, 37.4], [-6.08, -1.11, 37.39], [-8.39, -8.9, 37.41], [-4.25, -1.09, 37.39], [-6.27, -10.87, 37.38], [-4.08, -10.87, 35.44], [-8.14, -10.87, 35.44], [-6.28, -8.93, 35.44], [-2.12, -1.09, 35.44], [-6.25, -10.88, 33.48], [-6.05, -1.08, 33.54], [-10.23, -8.88, 33.48], [-4.23, -1.07, 33.56], [-8.41, -8.92, 33.5], [-10.44, -10.89, 33.45], [-8.25, -10.8, 31.54], [-4.06, -10.79, 31.49], [-2.17, -1.2, 31.58], [-6.3, -8.83, 31.53], [-10.49, -10.98, 29.81], [-10.22, -8.85, 29.58], [-6.04, -1.06, 29.76], [-8.43, -8.88, 29.59], [-4.22, -0.98, 29.4], [-6.26, -10.94, 29.85], [-4.03, -6.96, 47.13], [-8.1, -6.96, 46.85], [-10.45, -9.0, 47.12], [-2.16, -4.92, 47.12], [-6.25, -6.96, 45.16], [-6.07, -5.02, 45.25], [-6.07, -8.91, 45.25], [-4.21, -5.04, 45.23], [-4.21, -8.88, 45.23], [-10.35, -6.96, 45.27], [-8.22, -6.96, 43.22], [-3.97, -6.97, 43.23], [-2.14, -5.05, 43.25], [-10.42, -8.87, 43.25], [-10.42, -6.96, 41.32], [-6.08, -8.93, 41.31], [-6.08, -5.02, 41.31], [-4.25, -8.9, 41.32], [-4.25, -5.0, 41.3], [-6.27, -6.96, 41.3], [-4.08, -6.97, 39.35], [-8.14, -6.96, 39.35], [-10.42, -8.93, 39.35], [-2.12, -5.0, 39.35], [-6.27, -6.96, 37.41], [-6.08, -5.02, 37.4], [-6.08, -8.93, 37.39], [-4.25, -5.0, 37.41], [-4.25, -8.91, 37.39], [-10.42, -6.96, 37.38], [-8.22, -6.97, 35.44], [-4.0, -6.96, 35.44], [-2.13, -5.02, 35.44], [-10.41, -8.91, 35.44], [-10.44, -6.97, 33.52], [-6.08, -8.88, 33.48], [-6.08, -5.01, 33.48], [-4.25, -8.9, 33.48], [-4.26, -5.0, 33.48], [-6.27, -6.96, 33.5], [-4.08, -6.94, 31.45], [-8.14, -6.94, 31.44], [-10.42, -8.89, 31.53], [-2.16, -5.02, 31.54], [-6.38, -7.03, 29.37], [-6.03, -4.85, 29.57], [-6.07, -8.89, 29.59], [-4.25, -4.98, 29.62], [-4.3, -8.96, 29.65], [-10.41, -7.02, 29.43]], "largest_force_eV_per_A": 0.039}, "notes_on_the_results": {"warnings": ["In the slab of BaSrTi₂O₆, the elements' potentials have shifted from the bulk's by amounts that differ by 0.38 eV, and their mean places its edges."]}, "run_times": ["structure search with the learned potential PET-MAD and D3 (238 atoms): 534 s on 16 vCPUs (AMD EPYC).", "r²SCAN+rVV10 potentials and edges of a bulk crystal in our DFT code, 2 runs (2 to 10 atoms): 10 to 13 s each on 16 vCPUs (AMD EPYC, Intel Xeon).", "HSE06 band edges of a bulk crystal in our DFT code, 2 runs (2 to 10 atoms): 7 to 11 s each on 16 vCPUs (AMD EPYC, Intel Xeon).", "r²SCAN+rVV10 relaxation of a slab in our DFT code, 5 runs (88 to 238 atoms): 51 to 1,761 s each on 16 vCPUs (AMD EPYC, Intel Xeon).", "r²SCAN+rVV10 single point of a slab in our DFT code, 5 runs (88 to 238 atoms): 67 to 1,546 s each on 16 vCPUs (AMD EPYC, Intel Xeon)."]}